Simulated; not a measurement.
{"formula": "ScV6Sn6", "space_group": "P6/mmm", "property": "Bader charges", "method": {"name": "r²SCAN, with Bader's analysis of the density", "program": "our DFT code", "known_error": "In our tests on over 100 crystals, our DFT code's and VASP's mean charges of an element differed by 0.01 e in the median, and by about 0.3 e at most, in perchlorates, where our DFT code's match a calculation with all the electrons."}, "notes": ["Sites are numbered by element in the order of the structure's list, and are given only where an element's atoms differ by 0.05 e or more.", "A Bader charge is not an oxidation state: in a salt it's usually smaller, and in an alloy it also counts how the atoms share the space.", "Our own script averages the atoms' charges, and gives any maximum of the density on a bond between two like atoms of a non-metal or metalloid to those atoms.", "Electrons between the atoms, as in an electride, count as an atom's unless the density has a maximum there.", "The values leave out spin–orbit coupling."], "values": {"mean_charges_e": {"Sc": 1.48, "V": 0.53, "Sn": -0.77}, "charges_of_unlike_sites_e": {"Sn1": -1.06, "Sn2": -0.46, "Sn3": -0.8}, "mean_basin_volumes_Å3": {"Sc": 12.2, "V": 12.8, "Sn": 24.4}}, "structure": {"cell": {"a": 5.432, "c": 9.204}, "sites": [["Sc", "1a", 0, 0, 0], ["V", "6i", 0.5, 0, 0.2478], ["Sn", "2c", "1/3", "2/3", 0], ["Sn", "2d", "1/3", "2/3", 0.5], ["Sn", "2e", 0, 0, 0.3199]], "relaxed_in": "r²SCAN", "starting_structure": "a guess, made by putting other elements into another crystal's structure, and relaxing or resizing it with learned potentials"}, "ground_state": {"method": "r²SCAN", "program": "our DFT code", "energy_above_hull_meV_per_atom": 0, "magnetic_order": "none"}, "run_times": {"this_property": ["Our DFT code, r²SCAN single point with Bader charges (13 atoms, 486 k-points): 55 s on 4 vCPUs (AMD EPYC)."]}}